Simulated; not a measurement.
{"film": "amorphous In–Ga–Zn oxide (In:Ga:Zn = 1:1:4)", "defect": "one added O", "series": "Added O atoms in amorphous In–Ga–Zn oxide (In:Ga:Zn = 1:1:4), from site to site", "method": "Plane-wave PAW DFT in our DFT code, at the one k-point (¼, ¼, ¼) and at the film's own fixed lattice. r²SCAN found the structures, with the middle of a smooth cutoff at 330 eV in the searches and then at 540 eV. HSE06, DD-PBE0 and HISS are single points at those structures, at 510 eV. DD-PBE0 has 1/ε∞ = 0.272 of exact exchange, by the film's calculated ε∞, and HISS is a double range-separated hybrid. An even number of electrons was relaxed without spin, and then tested for a lower magnetic state in r²SCAN, but in the hybrids only at a peroxide's saddles with a narrow gap. \"HSE06, relaxed\" is no single point, but has each structure converged again in HSE06. At each charge DFT relaxed starting structures about the site. Where a first round of those gave a form of the wanted sort, with an even number of electrons, a learned potential proposed more. The lowest form of that sort was taken, which needn't be the lowest in the cell. Where hops were searched, it then settled, step by step, into any lower minimum that it reaches with its charge kept, either over less than 0.2 eV or, if that minimum is no hop away, by a way no higher than its lowest hop. The film wasn't annealed about it. At −2 the added O is an oxide ion like the rest, and is taken to be the one that is left over when all O are matched to the perfect film's sites by the least movement. At 0 two O are bonded, as a peroxide. The first starts lay within about 3.5 Å of the chosen O, and were followed wherever they relaxed to. The charge −1, which has one hole within 4.2 Å of the added O, was searched from their forms. A single hole counts as trapped if two atoms have at least 0.45 of its spin in r²SCAN, by Hirshfeld's moments. r²SCAN tends to spread a hole, and to distort the film too little about it. It may find none where a hybrid would, and the hybrids' single points may bind one too weakly. That, or a missed form, would make the correlation energy U too low. So a hole was also relaxed in HSE06 directly, with the metals pushed back from one O near the defect, and the spin set there. It began from r²SCAN's lowest minimum, or from the form with no hole, and r²SCAN's starts may include its result. In \"HSE06, relaxed\", levels and comparisons between sites take the lower of the two forms, unless that hole went over 4.2 Å away. Where it's over 0.1 eV the lower, those comparisons leave out the other methods' values that involve this charge, as a film's means always do. They leave out those values in every method where HSE06's hole didn't stay at the defect, and r²SCAN's lies over 0.2 eV above one that spread or went elsewhere. A hop moves the defect by over 1.5 Å, or changes which anions are bonded to each other. It keeps its charge all the way, and in r²SCAN has a barrier back of at least 0.15 eV. Ways on which the charge leaves for a band weren't aimed at, and don't count. An oxide ion often moves by pushing on the next, so any O within 3 Å of it may make that move. But where the spare's own place moves no more than 1.5 Å, it's called a rearrangement, and isn't ranked among the ion's hops. A peroxide's paths were searched without spin, so a lower one on which its two holes part would be missed. A hop's barrier is r²SCAN's highest saddle over the start, with no zero-point energy or correction for images. Where it has several, those within 0.1 eV of that one were tested too, and some lower ones, as where its prefactor is large. So was every saddle at which a peroxide's bond is over 1.6 Å long, or shared with a third O, as the hybrids raise those. Its rate adds the waiting time over any of them that lengthens the wait by a quarter or more in some method. An untested one may still be the slowest. A rate is along that one way, and counts no time in any minimum but the start. A hop's end may fall further. A single hop may be undone, so these aren't the activation energies of diffusion. Climbing-image nudged elastic bands (NEBs) ran towards the likeliest neighbouring minima. A saddle was sought at each hump, and any that converged was relaxed down both sides, until saddles, or NEBs with no hump, joined the two ends, or a few rounds had run. The lowest hops found are given, with each sort of end in turn. Rates are from harmonic transition-state theory with quantum modes and no thermal expansion, times Skodje and Truhlar's tunnelling factor for a parabolic barrier. A prefactor is one saddle's rate divided by exp(−barrier/kT), so it includes the zero-point energy, which the barrier leaves out. Every method's rate has r²SCAN's prefactor, in which any other mode within 15 cm⁻¹ of zero counts as 15. The modes are the whole cell's, at the lower cutoff. Structures and charges are r²SCAN's. A way that was still unjoined after a few rounds of NEBs was dropped, unless those put it under every joined hop, in which case more were run. In, Ga and Zn count as bonded to O, F or N within 2.65, 2.35 and 2.5 Å, and to Cl within 0.35 more. Two anions are bonded within 2.1 Å, or 2.3 with Cl. A metal's count of O leaves out an added O₂. Its bond to O is broken or made if it passes that length by 0.15 Å on both sides.", "film's_making": "The film is modelled by 6 cubic, periodic and stoichiometric cells of 156 atoms, with no surface and no hydrogen of their own. A learned potential cooled each from a melt, at 10 K/ps from 1,900 to 700 K, at no pressure. 2 more of this film's cells were dropped for beginning to crystallise. r²SCAN relaxed the cells to zero pressure, though a cube keeps a shear stress of about 1 GPa, and aged them: it put a vacancy (neutral, and +2) or a proton at each O, or a hydride beside each metal atom, relaxed, undid that and relaxed again, and kept any form that was over 0.04 eV lower with no O–O or metal–metal bond. A wider search can still find lower ones. A sputtered or ALD film isn't made so, and its structure may differ.", "known_errors": "At 14 sites of seven such defects in two compositions, r²SCAN's search was repeated with about twice the starts and paths. Two, of F and Cl in an O's place, found lower starts and hadn't ended. Of the others' 14 lowest barriers, eight stayed within 0.05 eV, and six fell, by 3 to 23%, so a lower hop is often missed. Converged again in cells four times as large, in r²SCAN at the lower cutoff, 13 barriers moved by 0.06 eV (root mean square; 4% of their mean), and one of them by about 20%. Another, which moves 26 atoms, didn't converge there. At the same structures, 94 r²SCAN barriers, none of them O₂'s, differed in VASP by 0.05 eV (root mean square; 4% of their mean), and the oxide ion's by 9%. Against the RPA at the same structures, 131 barriers of F, Cl, N₂ and the oxide ion differed by 8% in r²SCAN, 4% in HSE06, 5% in DD-PBE0 and 14% in HISS (root mean squares, over their mean of 1.3 eV). But 31 of a peroxide were on average 5% under the RPA's in r²SCAN, and 28% over it in HSE06, 33% in DD-PBE0 and 55% in HISS. These defects' prefactors weren't tested, and nor was the harmonic approximation.", "lab_check": "We know of no measured barrier or rate that is surely this defect's, so these values are unchecked.", "cell": {"atoms": "In12 Ga12 Zn48 O84", "side_Å": 12.46, "film's_density_g/cm³": 5.7}, "site": "cell 3, site 145, an O that was chosen at random, apart from its cell's others", "charges": [{"charge": "−2", "start": {"it_is": "an oxide ion", "its_anions": [{"atom": "O", "its_metals_(and_how_many_O_each_has)": "Zn at 1.87 Å (4 O), Zn at 1.95 Å (5 O), In at 2.10 Å (6 O)", "Bader_charge_e": -1.29}]}, "other_charges'_lowest_forms,_with_electrons_at_the_conduction_edge": {"0": {"away_Å": 6.3, "over_this_start,_with_that_move_but_no_barrier_eV": {"r²SCAN": 1.1, "HSE06": 1.45, "DD-PBE0": 2.23, "HISS": 2.26, "HSE06, relaxed": 1.55}}, "−1": {"away_Å": 0.3, "over_this_start,_with_that_move_but_no_barrier_eV": {"r²SCAN": 0.68, "HSE06": 1.13, "DD-PBE0": 1.53, "HISS": 1.59, "HSE06, relaxed": 1.16}}}, "search": "22 relaxations at neighbouring places, 19 NEBs and 14 saddles, some of which may be the same", "hops": [{"hop": "the spare oxide ion moves on", "found_by": "the search from cell 3, site 128, which reached this same start", "the_spare's_place_moves,_whichever_O_takes_it,_by_Å": 6.4, "saddles_on_the_way": 2, "film's_change": {"furthest_move": "O by 1.72 Å", "move_over_0.5_Å": "6 O", "bonds_broken": "4 In–O and 1 Zn–O", "bonds_made": "3 In–O and 3 Zn–O"}, "saddle": {"its_unstable_mode_moves_most": "O", "moving_O's_metals": "Zn at 1.98 Å (4 O), Zn at 2.06 Å (5 O), In at 2.25 Å (6 O), In at 2.62 Å (5 O), In at 2.64 Å (6 O)", "atoms_within_3.5_Å_of_the_moving_O_xyz": "O 0.00 0.00 0.00; Zn 0.14 -1.98 -0.02; Zn -0.66 1.94 0.26; In 1.92 0.17 1.17; In -1.35 -0.53 2.18; In -0.38 0.72 -2.51; O 1.28 2.37 0.54; O -1.72 -2.05 0.75; O 1.47 -2.02 1.33; O -1.87 1.62 -1.41; O -1.35 1.46 2.16; In -2.79 -1.08 -0.73; O 3.15 0.33 -0.47; O 1.11 -0.60 -3.07; O 0.14 -3.01 -1.58; O 1.51 1.95 -2.42; Zn 2.67 0.29 -2.24", "imaginary_wavenumber_cm⁻¹": 108}, "end": {"it_is": "an oxide ion", "its_anions": [{"atom": "O", "its_metals_(and_how_many_O_each_has)": "Ga at 1.82 Å (4 O), Zn at 1.91 Å (4 O), Zn at 2.11 Å (5 O)", "Bader_charge_e": -1.31}]}, "end_over_the_start_eV": {"r²SCAN": 0.33, "HSE06": 0.19, "DD-PBE0": 0.18, "HISS": 0.1, "HSE06, relaxed": 0.22}, "barrier_eV": {"r²SCAN": 0.6, "HSE06, relaxed": 0.53}, "barrier's_range_across_methods": {"eV": 0.21, "percent_of_their_mean": 41}, "zero-point_change_eV": 0.05, "rates": {"100 °C": {"prefactor_THz": 1.2, "log10_of_the_rate_per_second": {"r²SCAN": 3.9, "HSE06": 5.3, "DD-PBE0": 5.5, "HISS": 6.7, "HSE06, relaxed": 5.0}, "range_in_decades": 2.8}, "250 °C": {"prefactor_THz": 1.6, "log10_of_the_rate_per_second": {"r²SCAN": 6.4, "HSE06": 7.4, "DD-PBE0": 7.5, "HISS": 8.4, "HSE06, relaxed": 7.1}, "range_in_decades": 2.0}, "400 °C": {"prefactor_THz": 1.8, "log10_of_the_rate_per_second": {"r²SCAN": 7.7, "HSE06": 8.5, "DD-PBE0": 8.6, "HISS": 9.3, "HSE06, relaxed": 8.3}, "range_in_decades": 1.5}}}, {"hop": "the spare oxide ion moves on", "the_spare's_place_moves,_whichever_O_takes_it,_by_Å": 5.68, "saddles_on_the_way": 2, "film's_change": {"furthest_move": "O by 3.46 Å", "move_over_0.5_Å": "4 O", "bonds_broken": "2 In–O and 4 Zn–O", "bonds_made": "1 In–O and 6 Zn–O"}, "saddle": {"its_unstable_mode_moves_most": "O", "moving_O's_metals": "Zn at 1.85 Å (4 O), Zn at 1.91 Å (4 O), Zn at 2.02 Å (5 O)", "atoms_within_3.5_Å_of_the_moving_O_xyz": "O 0.00 0.00 0.00; Zn 1.48 -0.86 -0.72; Zn -0.21 1.88 0.26; Zn -0.88 -1.73 0.56; O 0.46 -2.62 -0.79; O 1.28 1.92 1.62; O -2.68 -0.94 0.00; O -0.77 -0.89 2.61; Zn -2.35 -0.04 1.82; O -1.93 1.78 1.41; Zn -2.41 -0.08 -1.80; In 0.68 0.52 2.95; O 1.68 -0.40 -2.61", "imaginary_wavenumber_cm⁻¹": 81}, "end": {"it_is": "an oxide ion", "its_anions": [{"atom": "O", "its_metals_(and_how_many_O_each_has)": "Zn at 1.91 Å (4 O), Zn at 1.99 Å (5 O), Zn at 2.01 Å (5 O), Zn at 2.20 Å (5 O)", "Bader_charge_e": -1.28}]}, "end_over_the_start_eV": {"r²SCAN": 0.09, "HSE06": 0.04, "DD-PBE0": 0.03, "HISS": -0.05, "HSE06, relaxed": 0.06}, "barrier_eV": {"r²SCAN": 0.76, "HSE06": 0.68, "DD-PBE0": 0.65, "HISS": 0.47, "HSE06, relaxed": 0.7}, "barrier's_range_across_methods": {"eV": 0.29, "percent_of_their_mean": 44}, "zero-point_change_eV": 0.09, "rates": {"100 °C": {"prefactor_THz": 0.038, "log10_of_the_rate_per_second": {"r²SCAN": 0.3, "HSE06": 1.4, "DD-PBE0": 1.8, "HISS": 4.2, "HSE06, relaxed": 1.2}, "range_in_decades": 3.9}, "250 °C": {"prefactor_THz": 0.059, "log10_of_the_rate_per_second": {"r²SCAN": 3.5, "HSE06": 4.2, "DD-PBE0": 4.5, "HISS": 6.2, "HSE06, relaxed": 4.0}, "range_in_decades": 2.8}, "400 °C": {"prefactor_THz": 0.07, "log10_of_the_rate_per_second": {"r²SCAN": 5.2, "HSE06": 5.8, "DD-PBE0": 6.0, "HISS": 7.3, "HSE06, relaxed": 5.6}, "range_in_decades": 2.1}}}, {"hop": "the spare oxide ion moves on", "the_spare's_place_moves,_whichever_O_takes_it,_by_Å": 5.89, "saddles_on_the_way": 3, "film's_change": {"furthest_move": "O by 3.20 Å", "move_over_0.5_Å": "6 O", "bonds_broken": "1 In–O, 1 Ga–O and 7 Zn–O", "bonds_made": "2 In–O, 2 Ga–O and 9 Zn–O"}, "saddle": {"its_unstable_mode_moves_most": "O", "moving_O's_metals": "Zn at 1.86 Å (4 O), Zn at 1.99 Å (5 O), Zn at 2.04 Å (5 O), Zn at 2.42 Å (5 O), In at 2.65 Å (7 O)", "atoms_within_3.5_Å_of_the_moving_O_xyz": "O 0.00 0.00 0.00; Zn -1.52 0.95 -0.49; Zn -0.74 -1.35 1.27; Zn 1.89 -0.75 -0.13; Zn 0.97 2.05 0.85; O 0.62 -2.40 0.20; O 2.30 1.18 -0.41; In -0.52 -2.07 -1.56; O -2.47 0.22 1.20; O -1.70 -0.31 -2.24; O 0.20 1.49 2.52; Zn 1.33 2.04 -1.85; O -0.08 3.01 -0.61; Ga -1.61 1.20 2.47; O -2.30 -2.36 0.20", "imaginary_wavenumber_cm⁻¹": 112}, "end": {"it_is": "an oxide ion", "its_anions": [{"atom": "O", "its_metals_(and_how_many_O_each_has)": "Zn at 1.92 Å (4 O), Zn at 2.07 Å (4 O), Zn at 2.08 Å (5 O), In at 2.27 Å (7 O), Zn at 2.41 Å (5 O)", "Bader_charge_e": -1.29}]}, "end_over_the_start_eV": {"r²SCAN": 0.51, "HSE06": 0.57, "DD-PBE0": 0.59, "HISS": 0.74, "HSE06, relaxed": 0.6}, "barrier_eV": {"r²SCAN": 1.35, "HSE06": 1.49, "DD-PBE0": 1.52, "HISS": 1.76, "HSE06, relaxed": 1.52}, "barrier's_range_across_methods": {"eV": 0.41, "percent_of_their_mean": 27}, "zero-point_change_eV": -0.07, "rates": {"100 °C": {"prefactor_THz": 25.0, "log10_of_the_rate_per_second": {"r²SCAN": -4.8, "HSE06": -6.7, "DD-PBE0": -7.2, "HISS": -10.3, "HSE06, relaxed": -7.1}, "range_in_decades": 5.5}, "250 °C": {"prefactor_THz": 19.0, "log10_of_the_rate_per_second": {"r²SCAN": 0.3, "HSE06": -1.1, "DD-PBE0": -1.4, "HISS": -3.7, "HSE06, relaxed": -1.3}, "range_in_decades": 3.9}, "400 °C": {"prefactor_THz": 17.0, "log10_of_the_rate_per_second": {"r²SCAN": 3.1, "HSE06": 2.1, "DD-PBE0": 1.8, "HISS": 0.1, "HSE06, relaxed": 1.9}, "range_in_decades": 3.1}}}], "barriers_of_the_other_hops_that_were_found,_in_r²SCAN_at_the_lower_cutoff_eV": [1.47, 1.56]}, {"charge": "0", "start": {"it_is": "a peroxide ion", "bonds": ["O–O at 1.478 Å"], "its_anions": [{"atom": "O", "its_metals_(and_how_many_O_each_has)": "Zn at 2.03 Å (4 O), Zn at 2.10 Å (4 O), Zn at 2.11 Å (4 O)", "Bader_charge_e": -0.72}, {"atom": "O", "its_metals_(and_how_many_O_each_has)": "Zn at 1.96 Å (4 O), In at 2.26 Å (6 O)", "Bader_charge_e": -0.69}]}, "other_charges'_lowest_forms,_with_electrons_at_the_conduction_edge": {"−1": {"away_Å": 6.6, "over_this_start,_with_that_move_but_no_barrier_eV": {"r²SCAN": -0.42, "HSE06": -0.31, "DD-PBE0": -0.69, "HISS": -0.67, "HSE06, relaxed": -0.39}}, "−2": {"away_Å": 6.3, "over_this_start,_with_that_move_but_no_barrier_eV": {"r²SCAN": -1.1, "HSE06": -1.45, "DD-PBE0": -2.23, "HISS": -2.26, "HSE06, relaxed": -1.55}}}, "search": "36 relaxations at neighbouring places, 16 NEBs and 17 saddles, some of which may be the same", "hops": [{"hop": "the O–O bond passes to another pair of O", "saddles_on_the_way": 2, "at_the_highest": "a rearrangement on the way", "film's_change": {"furthest_move": "O by 1.83 Å", "move_over_0.5_Å": "3 O and 2 Zn", "bonds_broken": "3 Zn–O", "bonds_made": "4 Zn–O"}, "saddle": {"its_unstable_mode_moves_most": "O", "bonds": ["O–O at 1.515 Å"], "its_anions": [{"atom": "O", "its_metals_(and_how_many_O_each_has)": "Zn at 2.03 Å (4 O), Zn at 2.07 Å (4 O), Zn at 2.14 Å (5 O)", "Bader_charge_e": -0.75}, {"atom": "O", "its_metals_(and_how_many_O_each_has)": "Zn at 2.15 Å (5 O), In at 2.29 Å (6 O)", "Bader_charge_e": -0.73}], "moving_O's_metals": "Zn at 2.15 Å (5 O), In at 2.29 Å (6 O)", "atoms_within_3.5_Å_of_the_moving_O_xyz": "O 0.00 0.00 0.00; O 0.71 1.32 -0.26; Zn 2.04 -0.32 -0.61; In -1.57 -1.39 -0.92; O -2.28 -0.70 0.97; Zn 0.89 -2.22 1.12; Zn -0.89 0.05 2.50; Zn 0.54 2.17 1.61; O -0.03 -2.80 -0.55; Zn -2.13 1.90 -0.83; O 1.02 0.68 2.84; Zn 0.56 2.27 -2.04; O 2.65 -1.40 0.95; O 1.83 -1.23 -2.26; O -2.48 0.39 -2.00; O -0.42 -1.98 2.57", "imaginary_wavenumber_cm⁻¹": 215}, "end": {"it_is": "a peroxide ion", "bonds": ["O–O at 1.520 Å"], "its_anions": [{"atom": "O", "its_metals_(and_how_many_O_each_has)": "Zn at 1.95 Å (4 O), Zn at 2.03 Å (5 O), In at 2.19 Å (6 O)", "Bader_charge_e": -0.78}, {"atom": "O", "its_metals_(and_how_many_O_each_has)": "Zn at 2.03 Å (5 O), Zn at 2.18 Å (5 O), In at 2.40 Å (6 O)", "Bader_charge_e": -0.67}]}, "end_over_the_start_eV": {"r²SCAN": 0.47, "HSE06": 0.52, "DD-PBE0": 0.52, "HISS": 0.51, "HSE06, relaxed": 0.5}, "barrier_eV": {"r²SCAN": 0.74, "HSE06, relaxed": 0.78}, "barrier's_range_across_methods": {"eV": 0.1, "percent_of_their_mean": 12}, "zero-point_change_eV": -0.04, "other_saddles_that_slow_it": [{"over_r²SCAN's_highest_eV": {"r²SCAN": -0.08, "HSE06": 0.27, "DD-PBE0": 0.3, "HISS": 0.43}, "imaginary_wavenumber_cm⁻¹": 252, "zero-point_change_eV": 0.0, "prefactor_THz": {"100 °C": 3.7, "250 °C": 3.6, "400 °C": 3.6}}], "rates": {"100 °C": {"prefactor_THz": 45.0, "log10_of_the_rate_per_second": {"r²SCAN": 3.3, "HSE06": -1.6, "DD-PBE0": -2.2, "HISS": -4.6, "HSE06, relaxed": -1.5}, "range_in_decades": 7.9}, "250 °C": {"prefactor_THz": 41.0, "log10_of_the_rate_per_second": {"r²SCAN": 6.0, "HSE06": 2.5, "DD-PBE0": 2.0, "HISS": 0.3, "HSE06, relaxed": 2.5}, "range_in_decades": 5.6}, "400 °C": {"prefactor_THz": 39.0, "log10_of_the_rate_per_second": {"r²SCAN": 7.4, "HSE06": 4.7, "DD-PBE0": 4.4, "HISS": 3.1, "HSE06, relaxed": 4.7}, "range_in_decades": 4.4}}, "notes": ["Its rates count the other saddle given too, while the barrier and the prefactor beside them are those of r²SCAN's highest alone. A height over it is from single points at both saddles, as the search left them, with spin tested only at a narrow gap. Relaxed HSE06 takes HSE06's.", "r²SCAN's highest saddle keeps the peroxide whole. "]}], "barriers_of_the_other_hops_that_were_found,_in_r²SCAN_at_the_lower_cutoff_eV": [1.14, 1.16, 1.23, 1.51, 1.77, 1.88, 1.89, 1.99], "notes": ["In r²SCAN, HSE06, DD-PBE0, HISS and relaxed HSE06, another charge's lowest form lies under the top of every hop that was found, so it may sooner change its charge in a film that has free electrons. Doing so in place may take more."]}], "note_on_the_runs": "A run of rough relaxations has up to four, with the time of all and the steps of the longest.", "run_times": ["rough r²SCAN relaxations of a search, in our DFT code, 21 runs (157 atoms): 273 to 2,814 s each on 4 vCPUs (AMD EPYC, Intel Xeon).", "rough r²SCAN bands, with their saddles and descents, in our DFT code, 50 runs (157 atoms): 159 to 5,480 s each on 4 vCPUs (AMD EPYC, Intel Xeon).", "r²SCAN saddle search and single point, in our DFT code, 5 runs (157 atoms): 215 to 617 s each on 8 vCPUs (AMD EPYC, Intel Xeon).", "single points in HSE06, DD-PBE0, HISS, with the search for lower states, in our DFT code, 8 runs (157 atoms): 575 to 2,795 s each on 16 vCPUs (AMD EPYC, Intel Xeon).", "HSE06 saddle search and single point, in our DFT code, 3 runs (157 atoms): 629 to 1,007 s each on 16 vCPUs (AMD EPYC, Intel Xeon).", "r²SCAN relaxation and single point, in our DFT code, 5 runs (157 atoms): 146 to 493 s each on 8 vCPUs (AMD EPYC, Intel Xeon).", "HSE06 relaxation and single point, in our DFT code, 3 runs (157 atoms): 298 to 678 s each on 16 vCPUs (AMD EPYC, Intel Xeon).", "the whole cell's rough r²SCAN force constants, by finite differences, in our DFT code, 6 runs (157 atoms): 157 to 196 s each on one H100.", "the whole cell's rough r²SCAN force constants, by finite differences, in our DFT code, 3 runs (157 atoms): 8,760 to 10,422 s each on 4 vCPUs (AMD EPYC).", "single points in r²SCAN, HSE06, DD-PBE0, HISS, with the search for lower states, in our DFT code, 2 runs (157 atoms): 42 to 53 s each on one H100.", "HSE06 saddle search and single point, in our DFT code, 2 runs (157 atoms): 27 to 31 s each on one H100.", "single points in HSE06, DD-PBE0, HISS, with the search for lower states, in our DFT code, 2 runs (157 atoms): 36 to 56 s each on one H100.", "HSE06 relaxation and single point, in our DFT code, 2 runs (157 atoms): 26 to 38 s each on one H100."]}